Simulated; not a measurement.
{"material": "I4/m Ti₄O₅(100) on P6₃cm YInO₃(10-10)", "family": "metals on semiconductors and insulators", "design": {"substrate": "YInO3", "film": "Ti4O5", "fit": 1}, "method": "One abrupt interface between two stoichiometric slabs in vacuum, at 0 K, with the film strained to the substrate. Indices are on the axes of each space group's standard setting. Each crystal was relaxed beforehand in r²SCAN+rVV10 in VASP. The learned potential PET-MAD ranked its faces and endings, and with D3 chose the arrangement, and but for magnetic metals and some other magnets set the film's thinning and inner displacements and each slab's far face, which DFT holds as they are. r²SCAN+rVV10 in our DFT code (PAW, 480 eV, dipole correction) relaxed up to 6 Å on each side of the interface, and the same atoms of each slab alone, for up to three pairs of endings. The values are those of the pair with the highest work of separation less the cost of its two cuts, which is the potential's less what the bare slabs gain in DFT. Band edges are those of the unstrained bulk crystals in HSE06, plus any spin–orbit shift from r²SCAN in VASP, lined up by the atoms' potentials in each slab's middle, and followed to the interface along any field there.", "check_against_measurements": {"summary": "The barriers were compared with published measurements on 249 pairs, whatever face was measured and with a pair's two barriers related by its measured gap, and were 0.45 eV off for electrons and 0.53 for holes (root mean square), with the largest misses on wide gaps. Their differences between two substrates under one metal beat predicting none, though for electrons only narrowly without the gaps of over 5 eV, but those between two metals on one substrate didn't: they were 0.44 eV off against 0.38, though 70% of those measured at 0.2 eV or more had the right sign. The works were compared with those of 62 pairs, mostly from liquid drops on ceramics or glass and then raised by 28% (the median by which the solid metals' calculated surface energies exceed their liquids' measured surface tensions), and were 0.76 J/m² too high on average, most of all on nitrides, SiC and diamond, and their differences were worse than predicting none (1.04 against 0.54 J/m²). The dipole is unchecked. Where two metals' barriers were calculated to differ by 0.65 eV or more, the measured difference was typically a third of that, so a ranking of metals is the calculation's, and may not hold in real contacts. The 25 electron barriers that were calculated at 0.6 eV or less, with 1.5 eV or more for holes, were 0.5 eV too low on average. About a fifth of the library was added after this comparison: most of its magnets, ordered alloys and semimetals, every crystal of over 24 atoms, and those with Pr, Nd or a noble gas. Eleven electron barriers with those metals, seven of them Cr's, were then 0.77 eV off, or 0.43 without Cr on BN, which was 2.2 eV too low. Three more were stopped unfinished.", "properties": {"electron barrier": {"bar": "missed, with an error in a change of substrate of 0.63 eV, against a bar of 0.40 and 1.31 for predicting no change", "least_change_taken_as_resolved": "0.65 eV"}, "hole barrier": {"bar": "missed, with an error in a change of substrate of 0.80 eV, against a bar of 0.40 and 1.71 for predicting no change", "least_change_taken_as_resolved": "0.8 eV"}}, "failed": {"a barrier's change between two metals on one substrate": "an error of 0.44 eV, against a bar of 0.40 and 0.38 for predicting no change", "work of separation": "an error in a change of 1.04 J/m², against a bar of 0.45 and 0.54 for predicting no change"}}, "known_limit": "Against measurements of liquid metals on crystals with a gap, this method's works of separation did worse than predicting no change. They are those of ideal, clean faces, and can be many times the measured ones, above all on diamond, SiC and nitrides.", "warnings": ["Only those faces of YInO₃ that have small cells were tried, so it may have one of lower energy.", "Nothing tests how far the two crystals would react in time, or whether this interface could be grown. Other faces, endings or oxygen contents can give very different values."], "caution": "Some of these results are doubtful; see the notes after them.", "substrate": {"formula": "YInO3", "space_group": "P6_3cm", "lattice_lengths_A": [6.275, 6.275, 12.263], "face": "(10-10)", "cells_in_the_ending": 1, "outer_planes_before_relaxing": "Y₂In₂O₄, O₂ at 0.3 Å, Y₂In₂O₆ at 2.0 Å", "on_the_relaxed_bare_face": "each element's outermost atom lies at a depth of 0.0 Å for O, 0.2 Å for In and 0.3 Å for Y", "hse06_gap_eV": 3.57, "r2scan_rvv10_gap_without_spin_orbit_coupling_eV": 2.59, "spin_orbit_coupling_included": true, "bare_ionisation_energy_eV": 6.46, "bare_electron_affinity_eV": 2.89}, "film": {"formula": "Ti4O5", "space_group": "I4/m", "lattice_lengths_A": [6.59, 6.59, 4.143], "face": "(100)", "cells_in_the_ending": 1, "outer_planes_before_relaxing": "TiO, TiO at 0.8 Å, O at 1.4 Å, TiO at 2.1 Å", "on_the_relaxed_bare_face": "each element's outermost atom lies at a depth of 0.0 Å for O and 0.2 Å for Ti", "note": "The lattice lengths are the unstrained crystal's, and the bare levels the strained film's.", "bare_work_function_eV": 2.41}, "fit": "3 cells of Ti₄O₅(100) on 1 of YInO₃(10-10), with [010] along [1-210], in 77.0 Å² and 228 atoms; the film is strained by −1.3% and −4.8% in the plane and +3.3% along its normal", "values": {"electron_barrier_eV": 0.02, "hole_barrier_eV": 3.55, "work_of_separation_J_per_m2": 2.86, "shortest_distance_across_A": 1.76, "interface_dipole_eV": -0.49}, "standard_errors": {"work_of_separation_J_per_m2": 0.07, "electron_barrier_eV": 0.21, "hole_barrier_eV": 0.21, "interface_dipole_eV": 0.21}, "definitions": {"electron_barrier_eV": "The substrate's conduction edge less the Fermi level.", "hole_barrier_eV": "The Fermi level less the substrate's valence edge.", "work_of_separation_J_per_m2": "The energy to part the interface into two relaxed slabs, with the film still strained.", "shortest_distance_across_A": "The shortest distance between an atom of the substrate and one of the film.", "interface_dipole_eV": "How far joining raises the film's levels against the substrate's, from where a common vacuum level puts them.", "standard_errors": "Rough allowances for tied endings, a field in a slab, charge in r²SCAN's bands or a semimetal's gap on the k-mesh. They aren't statistical, and leave out the method's own error."}, "search": ["the learned potential PET-MAD, with D3's dispersion, relaxed 126 placings of 9 pairs of endings, and has a work of separation of 3.07 J/m² for this one", "YInO₃ ends, before relaxing and in one cell of its face, in Y₂In₂O₄, O₂ at 0.3 Å, Y₂In₂O₆ at 2.0 Å", "Ti₄O₅ ends, before relaxing and in one cell of its face, in TiO, TiO at 0.8 Å, O at 1.4 Å, TiO at 2.1 Å"], "other_endings": ["in the same DFT with YInO₃ ending in Y₂In₂O₆, Y₂In₂O₄ at 1.8 Å, O₂ at 2.0 Å, which ranks 0.05 J/m² behind: electron barrier −0.01 eV, hole barrier 3.59 eV, dipole −0.43 eV and work of separation 2.81 J/m², with a bare ionisation energy of 6.43 eV for YInO₃ and Ti–O nearest across (its joined cell's furthest atom, of O, moved 1.39 Å; less sure, for charge in r²SCAN's own bands, a negative barrier and a rearranged joined cell)", "in the same DFT with YInO₃ ending in Y₂In₂O₄, O₂ at 0.3 Å, Y₂In₂O₄ at 1.9 Å, O₂ at 2.1 Å, which ranks 0.14 J/m² behind: electron barrier −0.11 eV, hole barrier 3.68 eV, dipole −0.34 eV and work of separation 2.72 J/m², with a bare ionisation energy of 6.43 eV for YInO₃ and Ti–O nearest across (its joined cell's furthest atom, of O, moved 1.39 Å; less sure, for charge in r²SCAN's own bands, a negative barrier, a rearranged joined cell and the start of a reaction or of mixing)", "another pair of endings ties with the first, in this ranking or in the potential's alone, so its values could have come first"], "bonding": "shortest distance across 1.76 Å (Ti–O, the film's atom first); contacts within 1.17 times their covalent radii and 0.7 Å of both atoms' shortest: Ti–O 7.8 per nm² at 1.76–1.91 Å, O–Y 1.3 per nm² at 2.93 Å", "structure": {"cell_A": [[6.275, 0.0, 0.0], [0.0, 12.263, 0.0], [0.0, 0.0, 48.0]], "symbols": "O O Y Y In In O O O O Y Y In In O O O O O O O O Y Y In In O O O O O O Y Y In In O O O O Y Y In In O O O O O O O O Y Y In In O O O O O O Y Y In In O O O O Y Y In In O O O O O O O O Y Y O O In In O O O O Y Y In In O O O O Y Y In In O O O O O O O O Y Y In In O O O O Ti O Ti O O O Ti O Ti Ti O Ti O O O Ti O Ti Ti O Ti O O O Ti O Ti Ti O Ti O O O Ti O Ti Ti O Ti O O O Ti O Ti Ti O Ti O O O Ti O Ti Ti O Ti O O O Ti O Ti Ti O Ti O O O Ti O Ti Ti O Ti O O O Ti O Ti Ti O Ti O O O Ti O Ti Ti O Ti O O O Ti O Ti Ti O Ti O O O Ti O Ti", "substrate_atoms": 120, "positions_from_the_learned_potential_A": [[1.78, 0.9, 6.56], [4.5, 7.04, 6.55], [6.2, 5.66, 6.85], [0.07, 11.8, 6.85], [1.83, 2.91, 6.77], [4.45, 9.05, 6.76], [6.06, 3.37, 6.61], [0.22, 9.51, 6.61], [2.11, 4.93, 6.78], [4.17, 11.06, 6.78], [3.15, 0.07, 8.4], [3.12, 6.2, 8.4], [1.1, 9.0, 8.42], [5.17, 2.87, 8.42], [3.17, 8.61, 8.46], [3.11, 2.48, 8.47], [1.26, 11.14, 8.54], [5.02, 5.0, 8.54], [0.87, 6.9, 8.44], [5.4, 0.77, 8.44], [4.11, 11.11, 10.11], [2.17, 4.98, 10.11], [0.01, 11.89, 10.32], [6.27, 5.76, 10.32], [4.2, 9.01, 10.28], [2.08, 2.88, 10.28], [0.03, 9.33, 10.25], [6.25, 3.2, 10.25], [4.27, 6.94, 10.44], [2.01, 0.81, 10.45], [5.14, 0.8, 11.93], [1.14, 6.93, 11.93], [3.14, 5.76, 12.08], [3.14, 11.89, 12.08], [5.23, 2.88, 12.08], [1.05, 9.01, 12.08], [3.14, 3.23, 12.08], [3.14, 9.36, 12.08], [5.32, 4.98, 12.24], [0.96, 11.11, 12.24], [6.28, 0.06, 13.9], [6.28, 6.19, 13.9], [4.18, 9.01, 13.9], [2.09, 2.88, 13.9], [6.28, 8.61, 13.9], [6.28, 2.48, 13.9], [4.36, 11.11, 13.9], [1.92, 4.98, 13.9], [4.0, 6.93, 13.9], [2.28, 0.8, 13.9], [0.96, 11.11, 15.56], [5.32, 4.98, 15.56], [3.14, 11.89, 15.71], [3.14, 5.76, 15.71], [1.05, 9.01, 15.71], [5.23, 2.88, 15.71], [3.14, 9.36, 15.71], [3.14, 3.23, 15.71], [1.14, 6.93, 15.87], [5.14, 0.8, 15.87], [2.0, 0.8, 17.36], [4.28, 6.93, 17.36], [0.0, 5.76, 17.52], [0.0, 11.89, 17.52], [2.09, 2.88, 17.52], [4.18, 9.01, 17.52], [0.0, 3.23, 17.52], [0.0, 9.36, 17.52], [2.18, 4.98, 17.67], [4.1, 11.11, 17.67], [3.14, 0.06, 19.33], [3.14, 6.19, 19.33], [1.05, 9.01, 19.33], [5.23, 2.88, 19.33], [3.14, 8.61, 19.33], [3.14, 2.48, 19.33], [1.22, 11.11, 19.33], [5.06, 4.98, 19.33], [0.86, 6.93, 19.33], [5.41, 0.8, 19.33], [4.1, 11.11, 20.99], [2.18, 4.98, 20.99], [6.28, 11.89, 21.14], [6.28, 5.76, 21.14], [6.28, 9.36, 21.14], [6.28, 3.23, 21.14], [4.18, 9.01, 21.14], [2.09, 2.88, 21.14], [4.28, 6.93, 21.3], [2.0, 0.8, 21.3], [5.18, 0.83, 22.84], [1.1, 6.92, 22.81], [3.07, 5.75, 22.91], [3.18, 11.84, 22.92], [5.21, 2.9, 22.92], [0.99, 9.02, 22.98], [3.1, 3.23, 22.98], [3.1, 9.37, 22.92], [5.26, 5.0, 23.12], [0.98, 11.16, 23.14], [0.11, 0.18, 24.64], [6.12, 6.27, 24.63], [3.87, 9.01, 24.94], [2.24, 2.9, 24.96], [6.0, 8.52, 24.63], [0.14, 2.54, 24.72], [4.55, 11.15, 24.73], [1.75, 5.03, 24.83], [3.89, 6.81, 24.82], [2.35, 0.74, 24.88], [1.6, 11.86, 27.43], [5.23, 5.3, 26.8], [3.52, 11.85, 26.46], [2.97, 5.7, 26.44], [1.1, 9.31, 26.28], [4.87, 3.12, 26.12], [4.11, 9.79, 27.31], [2.0, 3.67, 27.32], [1.77, 7.25, 27.32], [5.14, 1.07, 26.87], [3.91, 3.51, 41.19], [3.93, 5.56, 41.45], [1.98, 5.61, 40.66], [1.98, 7.64, 40.94], [0.2, 5.6, 40.12], [4.76, 7.68, 39.47], [4.69, 5.64, 39.4], [2.7, 5.46, 38.8], [2.72, 7.51, 38.85], [0.77, 5.59, 38.19], [0.82, 7.61, 37.98], [5.07, 7.47, 37.52], [5.15, 5.45, 37.34], [3.27, 7.53, 36.76], [1.38, 5.54, 36.2], [1.47, 3.52, 35.92], [5.74, 7.48, 35.52], [5.82, 5.43, 35.28], [3.82, 3.48, 34.81], [3.9, 5.52, 34.57], [1.85, 5.4, 34.17], [1.93, 7.45, 33.91], [0.04, 5.45, 33.34], [4.43, 7.55, 32.76], [4.52, 5.51, 32.5], [2.49, 5.41, 32.11], [2.55, 7.44, 31.89], [0.54, 5.45, 31.39], [0.62, 7.49, 31.13], [4.84, 7.43, 30.7], [4.92, 5.39, 30.43], [3.03, 7.47, 29.97], [1.17, 5.44, 29.36], [1.48, 3.41, 28.96], [5.67, 3.32, 28.66], [5.69, 5.41, 28.6], [3.91, 11.69, 41.19], [3.93, 1.48, 41.45], [1.98, 1.52, 40.66], [1.98, 3.55, 40.94], [0.2, 1.51, 40.12], [4.76, 3.59, 39.47], [4.69, 1.56, 39.4], [2.7, 1.37, 38.8], [2.72, 3.42, 38.85], [0.77, 1.5, 38.19], [0.82, 3.52, 37.98], [5.07, 3.38, 37.52], [5.15, 1.36, 37.34], [3.27, 3.44, 36.76], [1.38, 1.46, 36.2], [1.47, 11.69, 35.92], [5.74, 3.39, 35.52], [5.82, 1.34, 35.28], [3.82, 11.66, 34.81], [3.9, 1.43, 34.57], [1.85, 1.31, 34.17], [1.93, 3.37, 33.91], [0.05, 1.37, 33.35], [4.42, 3.46, 32.75], [4.52, 1.43, 32.52], [2.49, 1.32, 32.12], [2.54, 3.35, 31.89], [0.54, 1.4, 31.41], [0.62, 3.42, 31.15], [4.87, 3.33, 30.7], [4.91, 1.29, 30.47], [3.04, 3.36, 30.0], [1.16, 1.38, 29.38], [1.38, 11.52, 29.12], [5.61, 11.51, 28.83], [5.68, 1.26, 28.66], [3.91, 7.6, 41.19], [3.93, 9.65, 41.45], [1.98, 9.7, 40.66], [1.98, 11.73, 40.94], [0.2, 9.69, 40.12], [4.76, 11.77, 39.47], [4.69, 9.73, 39.4], [2.7, 9.55, 38.8], [2.72, 11.6, 38.85], [0.77, 9.67, 38.19], [0.82, 11.7, 37.98], [5.07, 11.56, 37.52], [5.15, 9.53, 37.34], [3.27, 11.62, 36.76], [1.38, 9.63, 36.2], [1.47, 7.61, 35.92], [5.74, 11.56, 35.52], [5.82, 9.52, 35.28], [3.82, 7.57, 34.81], [3.9, 9.61, 34.57], [1.85, 9.48, 34.17], [1.92, 11.54, 33.92], [0.05, 9.53, 33.35], [4.44, 11.64, 32.79], [4.52, 9.6, 32.53], [2.49, 9.49, 32.11], [2.55, 11.52, 31.92], [0.54, 9.54, 31.39], [0.62, 11.59, 31.18], [4.85, 11.48, 30.75], [4.93, 9.47, 30.49], [3.04, 11.53, 30.0], [1.13, 9.53, 29.36], [1.4, 7.55, 29.05], [5.61, 7.46, 28.72], [5.4, 9.48, 28.44]], "relaxed_positions_A": [[1.78, 0.9, 6.56], [4.5, 7.04, 6.55], [6.2, 5.66, 6.85], [0.07, 11.8, 6.85], [1.83, 2.91, 6.77], [4.45, 9.05, 6.76], [6.06, 3.37, 6.61], [0.22, 9.51, 6.61], [2.11, 4.93, 6.78], [4.17, 11.06, 6.78], [3.15, 0.07, 8.4], [3.12, 6.2, 8.4], [1.1, 9.0, 8.42], [5.17, 2.87, 8.42], [3.17, 8.61, 8.46], [3.11, 2.48, 8.47], [1.26, 11.14, 8.54], [5.02, 5.0, 8.54], [0.87, 6.9, 8.44], [5.4, 0.77, 8.44], [4.11, 11.11, 10.11], [2.17, 4.98, 10.11], [0.01, 11.89, 10.32], [6.27, 5.76, 10.32], [4.2, 9.01, 10.28], [2.08, 2.88, 10.28], [0.03, 9.33, 10.25], [6.25, 3.2, 10.25], [4.27, 6.94, 10.44], [2.01, 0.81, 10.45], [5.14, 0.8, 11.93], [1.14, 6.93, 11.93], [3.14, 5.76, 12.08], [3.14, 11.89, 12.08], [5.23, 2.88, 12.08], [1.05, 9.01, 12.08], [3.14, 3.23, 12.08], [3.14, 9.36, 12.08], [5.32, 4.98, 12.24], [0.96, 11.11, 12.24], [6.28, 0.06, 13.9], [6.28, 6.19, 13.9], [4.18, 9.01, 13.9], [2.09, 2.88, 13.9], [6.28, 8.61, 13.9], [6.28, 2.48, 13.9], [4.36, 11.11, 13.9], [1.92, 4.98, 13.9], [4.0, 6.93, 13.9], [2.28, 0.8, 13.9], [0.96, 11.11, 15.56], [5.32, 4.98, 15.56], [3.14, 11.89, 15.71], [3.14, 5.76, 15.71], [1.05, 9.01, 15.71], [5.23, 2.88, 15.71], [3.14, 9.36, 15.71], [3.14, 3.23, 15.71], [1.14, 6.93, 15.87], [5.14, 0.8, 15.87], [2.0, 0.8, 17.36], [4.28, 6.93, 17.36], [0.0, 5.76, 17.52], [0.0, 11.89, 17.52], [2.09, 2.88, 17.52], [4.18, 9.01, 17.52], [0.0, 3.23, 17.52], [0.0, 9.36, 17.52], [2.18, 4.98, 17.67], [4.1, 11.11, 17.67], [3.14, 0.06, 19.33], [3.14, 6.19, 19.33], [1.05, 9.01, 19.33], [5.23, 2.88, 19.33], [3.14, 8.61, 19.33], [3.14, 2.48, 19.33], [1.22, 11.11, 19.33], [5.06, 4.98, 19.33], [0.86, 6.93, 19.33], [5.41, 0.8, 19.33], [4.1, 11.11, 20.99], [2.18, 4.98, 20.99], [6.28, 11.89, 21.14], [6.28, 5.76, 21.14], [6.28, 9.36, 21.14], [6.28, 3.23, 21.14], [4.18, 9.01, 21.14], [2.09, 2.88, 21.14], [4.28, 6.93, 21.3], [2.0, 0.8, 21.3], [5.18, 0.82, 22.82], [1.11, 6.92, 22.79], [3.07, 5.75, 22.92], [3.18, 11.84, 22.95], [5.21, 2.9, 22.93], [0.99, 9.02, 23.0], [3.11, 3.23, 22.96], [3.1, 9.37, 22.9], [5.27, 5.0, 23.1], [0.98, 11.16, 23.12], [0.12, 0.18, 24.66], [6.12, 6.26, 24.65], [3.84, 8.98, 24.92], [2.25, 2.87, 24.94], [5.95, 8.5, 24.58], [0.16, 2.52, 24.69], [4.55, 11.14, 24.71], [1.76, 5.01, 24.79], [3.87, 6.79, 24.81], [2.37, 0.7, 24.87], [1.57, 11.67, 27.3], [5.25, 5.27, 26.7], [3.57, 11.78, 26.5], [2.96, 5.66, 26.44], [1.06, 9.25, 26.25], [4.89, 3.1, 26.08], [4.11, 9.64, 27.13], [1.99, 3.58, 27.24], [1.68, 7.19, 27.19], [5.18, 1.05, 26.76], [3.76, 3.4, 41.1], [3.77, 5.45, 41.35], [1.82, 5.5, 40.57], [1.83, 7.53, 40.85], [0.05, 5.49, 40.02], [4.6, 7.57, 39.38], [4.54, 5.53, 39.31], [2.54, 5.35, 38.71], [2.56, 7.4, 38.76], [0.61, 5.47, 38.1], [0.66, 7.5, 37.89], [4.92, 7.36, 37.43], [5.0, 5.33, 37.25], [3.12, 7.42, 36.67], [1.23, 5.43, 36.11], [1.32, 3.41, 35.83], [5.58, 7.36, 35.43], [5.66, 5.32, 35.19], [3.66, 3.37, 34.72], [3.74, 5.41, 34.48], [1.72, 5.34, 34.08], [1.79, 7.38, 33.81], [-0.08, 5.35, 33.24], [4.32, 7.42, 32.68], [4.43, 5.39, 32.4], [2.38, 5.38, 32.05], [2.44, 7.42, 31.8], [0.45, 5.36, 31.29], [0.51, 7.4, 31.0], [4.73, 7.42, 30.59], [4.82, 5.36, 30.35], [2.96, 7.46, 29.86], [1.19, 5.39, 29.29], [1.36, 3.34, 28.87], [5.54, 3.27, 28.54], [5.66, 5.35, 28.55], [3.76, 11.57, 41.1], [3.77, 1.36, 41.35], [1.82, 1.41, 40.57], [1.83, 3.44, 40.85], [0.05, 1.4, 40.02], [4.6, 3.48, 39.38], [4.54, 1.44, 39.31], [2.54, 1.26, 38.71], [2.56, 3.31, 38.76], [0.61, 1.39, 38.1], [0.66, 3.41, 37.89], [4.92, 3.27, 37.43], [5.0, 1.25, 37.25], [3.12, 3.33, 36.67], [1.23, 1.34, 36.11], [1.32, 11.58, 35.83], [5.58, 3.28, 35.43], [5.66, 1.23, 35.19], [3.66, 11.54, 34.72], [3.74, 1.32, 34.48], [1.72, 1.23, 34.09], [1.75, 3.29, 33.83], [-0.08, 1.3, 33.26], [4.26, 3.34, 32.58], [4.42, 1.28, 32.42], [2.38, 1.26, 32.06], [2.33, 3.33, 31.89], [0.44, 1.29, 31.29], [0.5, 3.32, 31.02], [4.79, 3.3, 30.56], [4.8, 1.25, 30.39], [2.94, 3.32, 30.04], [1.13, 1.28, 29.3], [1.3, 11.44, 29.03], [5.49, 11.46, 28.69], [5.61, 1.24, 28.6], [3.76, 7.49, 41.1], [3.77, 9.54, 41.35], [1.82, 9.59, 40.57], [1.83, 11.61, 40.85], [0.05, 9.57, 40.02], [4.6, 11.66, 39.38], [4.54, 9.62, 39.31], [2.54, 9.43, 38.71], [2.56, 11.49, 38.76], [0.61, 9.56, 38.1], [0.66, 11.58, 37.89], [4.92, 11.44, 37.43], [5.0, 9.42, 37.25], [3.12, 11.51, 36.67], [1.23, 9.52, 36.11], [1.32, 7.49, 35.83], [5.58, 11.45, 35.43], [5.66, 9.4, 35.19], [3.66, 7.46, 34.72], [3.74, 9.5, 34.48], [1.71, 9.4, 34.08], [1.78, 11.45, 33.82], [-0.07, 9.44, 33.26], [4.32, 11.52, 32.71], [4.41, 9.47, 32.47], [2.39, 9.44, 32.05], [2.43, 11.48, 31.84], [0.46, 9.45, 31.32], [0.51, 11.5, 31.06], [4.74, 11.44, 30.64], [4.85, 9.43, 30.43], [2.96, 11.45, 29.88], [1.03, 9.46, 29.33], [1.3, 7.44, 28.98], [5.51, 7.41, 28.62], [5.36, 9.4, 28.37]], "largest_force_eV_per_A": 0.071}, "notes_on_the_results": {"warnings": ["The Fermi level has reached r²SCAN's own conduction band, whose carriers hold it back, so the barriers are less sure. The edges are read just behind the relaxed atoms.", "The joined cell has rearranged, moving an atom of O in YInO₃ by 1.4 Å, and another search could end elsewhere.", "The crystals have begun to react or mix, and the values include that. These atoms have lost at least half of their shortest bonds to their own crystal, and are bonded to the other: 2 O of YInO₃ (from In to Ti)."]}, "run_times": ["structure search with the learned potential PET-MAD and D3 (228 atoms): 1,809 s on 16 vCPUs (AMD EPYC).", "r²SCAN+rVV10 potentials and edges of a bulk crystal in our DFT code (30 atoms): 14 s on 16 vCPUs (Intel Xeon).", "HSE06 band edges of a bulk crystal in our DFT code (30 atoms): 16 s on 60 vCPUs (AMD EPYC).", "r²SCAN+rVV10 relaxation of a slab in our DFT code, 7 runs (108 to 228 atoms): 167 to 2,030 s each on 16 vCPUs (AMD EPYC, Intel Xeon).", "r²SCAN+rVV10 single point of a slab in our DFT code, 3 runs (228 atoms): 411 to 495 s each on 60 vCPUs (AMD EPYC, Intel Xeon).", "r²SCAN+rVV10 single point of a slab in our DFT code, 4 runs (108 to 120 atoms): 61 to 388 s each on 16 vCPUs (AMD EPYC, Intel Xeon)."]}